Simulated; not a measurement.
{"series": "Thermal ALD on Co(0001) with O2 and then NH3", "what_changes": "the metal's precursor", "about": "These values are gathered from the members' own records, and the series may have further members that aren't given here. A pair of members is compared in the methods that have both. The methods disagree on it if two put it in opposite orders, each by more than any stated margin, and it's otherwise too close to tell if one is within that margin. Signs are counted likewise. A percentage is null where the mean size is within the margin. Agreement between methods doesn't show that they're right.", "quantities": [{"quantity": "the lowest temperature at which the film grows, limited or not, in K", "methods_and_checks": ["Our own mean-field simulations of thermal ALD on one face of the film, every 25 °C from 50 to 650 °C, with rate constants from plane-wave DFT: rev-vdW-DF2's structures and vibrations, and each functional's single points. The model has only the film's own surface and buries free carbon only where a quantity says so, so it can miss the decomposition that ends a real window. It assumes that by-products never return, so that an uphill cycle can run, that a dose of Si or B limits itself, and that just one layer of a compound film can react in a cycle, and mixes freely. It also assumes that H and a co-reactant's own species don't crowd the precursor's, though in DFT's layers they do. Many windows rest on that, so a note gives rev-vdW-DF2's value with shared crowding where it differs. Each cycle has its own list of steps, whose choice can change a carbon-bearing precursor's growth hundreds of times, and decide whether there is any. A full layer can jam, since a step's products need their whole size in it, which can give a false lack of growth. Growth can be very sensitive to those sizes: making one residue 7% smaller cut one cycle's a hundredfold, and giving fragments that differ only in H their own sizes, in place of one, moved some onsets by over 200 K, in several functionals alike. Growth counts as the film's where it's near its composition, the precursor doesn't go on depositing with its residues, and no one foreign solid stays favoured, with over one atom a nm² of its foreign elements on the face, through all the doses (in unlimited growth, the precursor's) of the last cycle, or of most of the last ones where they swing. One usually is after some dose, so a real film may be impure. Growth doesn't count as self-limited where a longer dose of the precursor, or of a co-reactant with Al or Zn, was found to raise the deposit steeply, to several layers. All four functionals put every checked deposition from a halide, a carbonyl or RuO4 too far uphill, by about half of its enthalpy's mean size, so a lack of growth, or etching, may be false even where they agree. This model missed our pass mark against published processes (70% of each outcome right, and temperatures within 50 K, better than guessing their median and 75% in order). So did an earlier version, whose cases guided its changes. It ran at its own doses, on flat faces, and is fitted to no case, but wasn't built blind to any. Growth counted, self-limited or not, at any temperature that the paper tried, unless one foreign solid stayed favoured. The figures are rev-vdW-DF2's. Its new cases are too few for a pass. Of 6 processes that grew the metal, it grew it in 3, but all of those are just old cases with one more dose. In 6 that grew an oxide or a nitride, it grew no metal, but nothing else either. For 7 precursors, its temperatures of decomposition were a mean 219 K from the published ones (42% of the absolute temperature; +162 K with its sign), or 120 K (23%; +40 K) if their carbon can become graphite, against 85 K for guessing their median. Many of the published ones are only upper bounds, and one is disputed. On the old cases, which are no test of the changes, it grew the metal in 19 of the 24 that did (RPBE in 4, and rev-vdW-DF2 in 2 if every adsorbate crowds every other), and wrongly in 3 of the 11 that didn't. It was off by 78 K (16%; +58 K) in 18 lowest reported temperatures of growth, against 47 K for guessing, and by 267 K (50%; +255 K) in 8 of decomposition, or 126 K (24%; +37 K) with graphite, against 86 K. Temperatures outside 50 to 650 °C count as those ends, and without graphite 9 of the 15 precursors didn't decompose below 650 °C. Most of the processes that grew the metal burn the ligands of Ru, Rh or Ir, and none confirms the model's growth from a chloride, or of a silicide or an aluminide. The model also missed our pass mark on published processes for Co, Cu, Ni, Pt, W and four nitrides, with no silicide or aluminide among them. They were listed beforehand, but the model was then changed after runs on closely related cycles, and a few weren't calculated. In rev-vdW-DF2 it grew the metal in 13 of 15 that did (7 if every adsorbate crowds every other, and 4 in RPBE), though two of those were only a Cu precursor's own decomposition. The count stayed at 13 until more of nitrogen's steps were added, which made it 14, but that came after these results had been seen, so the gain is no test. It grew the metal in just 2 of 12 more that had been set aside as poorer tests. It grew a conducting nitride in 2 of 10 that did, and only from 450 °C. Of 28 that gave an oxide, another nitride or nothing, it wrongly grew the conductor in 11 (4 with that crowding), and nothing in 14. With O₂ or O₃ as the only co-reactant, all 12 processes of Co, Cu, Ni and W really gave oxides, but it gave the metal in 7. It was off by a mean 122 K (23% of the absolute temperature; +89 K with its sign) in 11 lowest reported temperatures of growth, most of all on the nitrides, against 79 K for guessing their median. In 11 temperatures of decomposition, many only bounds and none on Cu or Ni, it was off by 264 K (51%; +264 K), or 135 K (26%; +84 K) with graphite, against 66 K. Those figures count as 650 °C the 2 that didn't grow below that, and the 7 that didn't decompose (1 with graphite)."], "members": [{"member": "Co(CH2CHCH2)(CO)3", "note": "With shared crowding, 823 K. The cycles already deposit from 373 K in optB88-vdW (solid Co3O4), and only the favouring of that solid keeps this from counting. How much of it would form wasn't calculated. At 250 °C rev-vdW-DF2 favours solid C after Co(CH2CHCH2)(CO)3, by 1.08 eV an atom; and Co3O4 after O2, by 0.77 eV an atom; and Co3O4 after NH3, by 0.62 eV an atom. The model keeps such atoms on top, for another dose to remove, so a real film may be less pure, or that solid. With no Hubbard U, rev-vdW-DF2 forms CoO from its elements with a static energy of -1.58 eV, 32% less in size than r²SCAN+rVV10's -2.33, so it may miss an oxide. The precursor's carbon has no sink in the model's main runs, so any that stays shuts the face, and limits the growth by assumption. A lack of deposition by the precursor alone, or a window's upper end, is therefore no sign that it's stable. CoO leaves as fast as its vapour pressure in the model allows at 650 °C in RPBE. That rate is an upper bound, and the pressure can be several powers of ten off, so any etching, onset or end of growth there is unsure. Near or below the simulated amounts of C*, DFT's layers rebuild the face or react, so their saturation is unsure, and a real face may go on reacting.", "rev-vdW-DF2": 373.0, "r²SCAN+rVV10": 373.0, "optB88-vdW": 398.0, "RPBE": 448.0}, {"member": "Co(CO)3(NO)", "note": "Perhaps lower in rev-vdW-DF2 and r²SCAN+rVV10. With shared crowding, 923 K. The cycles already deposit from 323 K in optB88-vdW (solid Co3O4) and 398 K in RPBE (solid Co3O4), and only the favouring of that solid keeps this from counting. How much of it would form wasn't calculated. At 75 °C rev-vdW-DF2 favours solid Co3O4 after O2, by 0.90 eV an atom; and Co3O4 after NH3, by 0.77 eV an atom. The model keeps such atoms on top, for another dose to remove, so a real film may be less pure, or that solid. With no Hubbard U, rev-vdW-DF2 forms CoO from its elements with a static energy of -1.58 eV, 32% less in size than r²SCAN+rVV10's -2.33, so it may miss an oxide. That run has only the shared steps, and may crowd the precursor's own O, N or Si differently, so either result may be false. The precursor's carbon has no sink in the model's main runs, so any that stays shuts the face, and limits the growth by assumption. A lack of deposition by the precursor alone, or a window's upper end, is therefore no sign that it's stable. In the other limit, if its carbon can also become graphite with no barrier, which may be too easy, the precursor alone first goes on depositing at 225 °C in rev-vdW-DF2. CoO leaves as fast as its vapour pressure in the model allows at 650 °C in RPBE. That rate is an upper bound, and the pressure can be several powers of ten off, so any etching, onset or end of growth there is unsure. ", "rev-vdW-DF2": 323.0, "r²SCAN+rVV10": 323.0, "optB88-vdW": 348.0, "RPBE": 523.0}, {"member": "Co(EtCp)2", "note": "None up to 923 K in RPBE. With shared crowding, 848 K. The cycles already deposit from 523 K in rev-vdW-DF2 (solid Co3O4), 498 K in r²SCAN+rVV10 (solid Co3O4) and 523 K in optB88-vdW (solid Co3O4), and only the favouring of that solid keeps this from counting. How much of it would form wasn't calculated. At 350 °C rev-vdW-DF2 favours solid C after Co(EtCp)2, by 0.72 eV an atom; and Co3O4 after O2, by 0.69 eV an atom; and Co3O4 after NH3, by 0.47 eV an atom. The model keeps such atoms on top, for another dose to remove, so a real film may be less pure, or that solid. With no Hubbard U, rev-vdW-DF2 forms CoO from its elements with a static energy of -1.58 eV, 32% less in size than r²SCAN+rVV10's -2.33, so it may miss an oxide. The precursor's carbon has no sink in the model's main runs, so any that stays shuts the face, and limits the growth by assumption. A lack of deposition by the precursor alone, or a window's upper end, is therefore no sign that it's stable. In the other limit, if its carbon can also become graphite with no barrier, which may be too easy, the precursor alone first goes on depositing at 200 °C in rev-vdW-DF2. CoO leaves as fast as its vapour pressure in the model allows at 650 °C in RPBE. That rate is an upper bound, and the pressure can be several powers of ten off, so any etching, onset or end of growth there is unsure. Near or below the simulated amounts of C*, DFT's layers rebuild the face or react, so their saturation is unsure, and a real face may go on reacting.", "rev-vdW-DF2": 548.0, "r²SCAN+rVV10": 648.0, "optB88-vdW": 573.0}, {"member": "Co(Me-amd)2", "note": "None up to 923 K in RPBE. With shared crowding, 848 K. The cycles already deposit from 523 K in rev-vdW-DF2 (solid Co3O4) and 548 K in optB88-vdW (solid Co3O4), and only the favouring of that solid keeps this from counting. How much of it would form wasn't calculated. At 350 °C rev-vdW-DF2 favours solid C after Co(Me-amd)2, by 0.81 eV an atom; and Co3O4 after O2, by 0.69 eV an atom; and Co3O4 after NH3, by 0.47 eV an atom. The model keeps such atoms on top, for another dose to remove, so a real film may be less pure, or that solid. With no Hubbard U, rev-vdW-DF2 forms CoO from its elements with a static energy of -1.58 eV, 32% less in size than r²SCAN+rVV10's -2.33, so it may miss an oxide. The precursor's carbon has no sink in the model's main runs, so any that stays shuts the face, and limits the growth by assumption. A lack of deposition by the precursor alone, or a window's upper end, is therefore no sign that it's stable. In the other limit, if its carbon can also become graphite with no barrier, which may be too easy, the precursor alone first goes on depositing at 250 °C in rev-vdW-DF2. CoO leaves as fast as its vapour pressure in the model allows at 650 °C in RPBE. That rate is an upper bound, and the pressure can be several powers of ten off, so any etching, onset or end of growth there is unsure. Each functional takes free Co(Me-amd)2 at its own lowest spin, with 1 unpaired electron in rev-vdW-DF2, but 3 in r²SCAN+rVV10. On the face they all began from rev-vdW-DF2's spin, so one that favours another may bind it too weakly, by up to several tenths of an eV. Near or below the simulated amounts of C* and CN*, DFT's layers rebuild the face or react, so their saturation is unsure, and a real face may go on reacting.", "rev-vdW-DF2": 573.0, "r²SCAN+rVV10": 648.0, "optB88-vdW": 623.0}, {"member": "Co(acac)2", "note": "None up to 923 K in RPBE. With shared crowding, 848 K. The cycles already deposit from 448 K in r²SCAN+rVV10 (solid Co3O4) and 523 K in optB88-vdW (solid Co3O4), and only the favouring of that solid keeps this from counting. How much of it would form wasn't calculated. At 325 °C rev-vdW-DF2 favours solid C after Co(acac)2, by 0.84 eV an atom; and Co3O4 after O2, by 0.71 eV an atom; and Co3O4 after NH3, by 0.49 eV an atom. The model keeps such atoms on top, for another dose to remove, so a real film may be less pure, or that solid. With no Hubbard U, rev-vdW-DF2 forms CoO from its elements with a static energy of -1.58 eV, 32% less in size than r²SCAN+rVV10's -2.33, so it may miss an oxide. The precursor's carbon has no sink in the model's main runs, so any that stays shuts the face, and limits the growth by assumption. A lack of deposition by the precursor alone, or a window's upper end, is therefore no sign that it's stable. CoO leaves as fast as its vapour pressure in the model allows at 650 °C in RPBE. That rate is an upper bound, and the pressure can be several powers of ten off, so any etching, onset or end of growth there is unsure. Each functional takes free Co(acac)2 at its own lowest spin, with 1 unpaired electron in rev-vdW-DF2, but 3 in r²SCAN+rVV10. On the face they all began from rev-vdW-DF2's spin, so one that favours another may bind it too weakly, by up to several tenths of an eV. At 225 °C in rev-vdW-DF2 the cycles don't settle, but swing, and their mean is given. Such swings need the model's uniform layer, and may not be real. Near or below the simulated amounts of C*, DFT's layers rebuild the face or react, so their saturation is unsure, and a real face may go on reacting.", "rev-vdW-DF2": 498.0, "r²SCAN+rVV10": 548.0, "optB88-vdW": 548.0}, {"member": "Co(acac)3", "note": "None up to 923 K in RPBE. With shared crowding, 848 K. The cycles already deposit from 573 K in r²SCAN+rVV10 (solid Co3O4) and 523 K in optB88-vdW (solid Co3O4), and only the favouring of that solid keeps this from counting. How much of it would form wasn't calculated. At 325 °C rev-vdW-DF2 favours solid C after Co(acac)3, by 0.75 eV an atom; and Co3O4 after O2, by 0.71 eV an atom; and Co3O4 after NH3, by 0.49 eV an atom. The model keeps such atoms on top, for another dose to remove, so a real film may be less pure, or that solid. With no Hubbard U, rev-vdW-DF2 forms CoO from its elements with a static energy of -1.58 eV, 32% less in size than r²SCAN+rVV10's -2.33, so it may miss an oxide. As the precursor lands, a ligand already lets go of much of its hold on the metal, so its binding includes that, and its first barriers aren't those of the whole molecule. Whether a search finds such a form is partly chance, and can make similar precursors' binding differ by over 2 eV. The precursor's carbon has no sink in the model's main runs, so any that stays shuts the face, and limits the growth by assumption. A lack of deposition by the precursor alone, or a window's upper end, is therefore no sign that it's stable. In the other limit, if its carbon can also become graphite with no barrier, which may be too easy, the precursor alone first goes on depositing at 175 °C in rev-vdW-DF2. CoO leaves as fast as its vapour pressure in the model allows at 650 °C in RPBE. That rate is an upper bound, and the pressure can be several powers of ten off, so any etching, onset or end of growth there is unsure. Near or below the simulated amounts of C*, DFT's layers rebuild the face or react, so their saturation is unsure, and a real face may go on reacting.", "rev-vdW-DF2": 498.0, "r²SCAN+rVV10": 648.0, "optB88-vdW": 548.0}, {"member": "Co(iPr-amd)2", "note": "None up to 923 K in RPBE. With shared crowding, 848 K. The cycles already deposit from 523 K in optB88-vdW (solid Co3O4), and only the favouring of that solid keeps this from counting. How much of it would form wasn't calculated. At 350 °C rev-vdW-DF2 favours solid C after Co(iPr-amd)2, by 0.72 eV an atom; and Co3O4 after O2, by 0.69 eV an atom; and Co3O4 after NH3, by 0.47 eV an atom. The model keeps such atoms on top, for another dose to remove, so a real film may be less pure, or that solid. With no Hubbard U, rev-vdW-DF2 forms CoO from its elements with a static energy of -1.58 eV, 32% less in size than r²SCAN+rVV10's -2.33, so it may miss an oxide. As the precursor lands, a ligand already lets go of much of its hold on the metal, so its binding includes that, and its first barriers aren't those of the whole molecule. Whether a search finds such a form is partly chance, and can make similar precursors' binding differ by over 2 eV. The precursor's carbon has no sink in the model's main runs, so any that stays shuts the face, and limits the growth by assumption. A lack of deposition by the precursor alone, or a window's upper end, is therefore no sign that it's stable. In the other limit, if its carbon can also become graphite with no barrier, which may be too easy, the precursor alone first goes on depositing at 375 °C in rev-vdW-DF2. CoO leaves as fast as its vapour pressure in the model allows at 650 °C in RPBE. That rate is an upper bound, and the pressure can be several powers of ten off, so any etching, onset or end of growth there is unsure. Each functional takes free Co(iPr-amd)2 at its own lowest spin, with 1 unpaired electron in rev-vdW-DF2, but 3 in r²SCAN+rVV10 and 3 in RPBE. On the face they all began from rev-vdW-DF2's spin, so one that favours another may bind it too weakly, by up to several tenths of an eV. Near or below the simulated amounts of C*, DFT's layers rebuild the face or react, so their saturation is unsure, and a real face may go on reacting.", "rev-vdW-DF2": 548.0, "r²SCAN+rVV10": 598.0, "optB88-vdW": 548.0}, {"member": "Co(tmeda)Cl2", "note": "None up to 923 K in RPBE. With shared crowding, 823 K. The cycles already deposit from 598 K in r²SCAN+rVV10 (solid C), and only the favouring of that solid keeps this from counting. How much of it would form wasn't calculated. At 400 °C rev-vdW-DF2 favours solid Co3O4 after O2, by 0.66 eV an atom. The model keeps such atoms on top, for another dose to remove, so a real film may be less pure, or that solid. With no Hubbard U, rev-vdW-DF2 forms CoO from its elements with a static energy of -1.58 eV, 32% less in size than r²SCAN+rVV10's -2.33, so it may miss an oxide. The precursor's carbon has no sink in the model's main runs, so any that stays shuts the face, and limits the growth by assumption. A lack of deposition by the precursor alone, or a window's upper end, is therefore no sign that it's stable. In the other limit, if its carbon can also become graphite with no barrier, which may be too easy, the precursor alone still stops up to 650 °C in rev-vdW-DF2. Other residues, or fragments that don't reach bare C, can still shut the face, so that is no sign of stability either. CoO leaves as fast as its vapour pressure in the model allows at 650 °C in RPBE. That rate is an upper bound, and the pressure can be several powers of ten off, so any etching, onset or end of growth there is unsure.", "rev-vdW-DF2": 673.0, "r²SCAN+rVV10": 623.0, "optB88-vdW": 698.0}, {"member": "Co2(CO)8", "note": "Perhaps lower in rev-vdW-DF2, r²SCAN+rVV10, optB88-vdW and RPBE. With shared crowding, 898 K. At 50 °C rev-vdW-DF2 favours solid Co3O4 after O2, by 0.91 eV an atom; and Co3O4 after NH3, by 0.79 eV an atom. The model keeps such atoms on top, for another dose to remove, so a real film may be less pure, or that solid. With no Hubbard U, rev-vdW-DF2 forms CoO from its elements with a static energy of -1.58 eV, 32% less in size than r²SCAN+rVV10's -2.33, so it may miss an oxide. The precursor's carbon has no sink in the model's main runs, so any that stays shuts the face, and limits the growth by assumption. A lack of deposition by the precursor alone, or a window's upper end, is therefore no sign that it's stable. In the other limit, if its carbon can also become graphite with no barrier, which may be too easy, the precursor alone first goes on depositing at 50 °C in rev-vdW-DF2. CoO leaves as fast as its vapour pressure in the model allows at 650 °C in RPBE. That rate is an upper bound, and the pressure can be several powers of ten off, so any etching, onset or end of growth there is unsure.", "rev-vdW-DF2": 323.0, "r²SCAN+rVV10": 323.0, "optB88-vdW": 323.0, "RPBE": 323.0}, {"member": "CoCl2", "note": "None up to 923 K in optB88-vdW and RPBE. With shared crowding, none. The cycles already deposit from 523 K in rev-vdW-DF2 (solid Co3O4), 423 K in r²SCAN+rVV10 (solid Co3O4) and 523 K in optB88-vdW (solid Co3O4), and only the favouring of that solid keeps this from counting. How much of it would form wasn't calculated. The model keeps such atoms on top, for another dose to remove, so a real film may be less pure, or that solid. For this halide the functionals may err downhill. rev-vdW-DF2's enthalpy of 1/2 [CoCl2]2(g) → Co(s) + Cl2(g) at 25 °C is 0.99 eV, 40% under ωB97M-V's 1.66 (which uses the metal's measured sublimation), and optB88-vdW's is near it. So their growth, above all by the precursor alone, may be false or begin too cold. With no Hubbard U, rev-vdW-DF2 forms CoO from its elements with a static energy of -1.58 eV, 32% less in size than r²SCAN+rVV10's -2.33, so it may miss an oxide. CoO leaves as fast as its vapour pressure in the model allows at 650 °C in RPBE. That rate is an upper bound, and the pressure can be several powers of ten off, so any etching, onset or end of growth there is unsure. In rev-vdW-DF2 CoCl2's dose is over 10,000 times its vapour pressure at 50 to 225 °C, so it would probably just condense there. The model doesn't let it, so any growth there may be false. Whether the film grows up to 400 °C in rev-vdW-DF2 is reversed if a metal atom can join or leave the film with one halogen, as at a kink.", "rev-vdW-DF2": 573.0, "r²SCAN+rVV10": 523.0}, {"member": "CoCp(CO)2", "note": "With shared crowding, 648 K. How much of it would form wasn't calculated. The model keeps such atoms on top, for another dose to remove, so a real film may be less pure, or that solid. With no Hubbard U, rev-vdW-DF2 forms CoO from its elements with a static energy of -1.58 eV, 32% less in size than r²SCAN+rVV10's -2.33, so it may miss an oxide. The precursor's carbon has no sink in the model's main runs, so any that stays shuts the face, and limits the growth by assumption. A lack of deposition by the precursor alone, or a window's upper end, is therefore no sign that it's stable. In the other limit, if its carbon can also become graphite with no barrier, which may be too easy, the precursor alone first goes on depositing at 225 °C in rev-vdW-DF2. CoO leaves as fast as its vapour pressure in the model allows at 650 °C in RPBE. That rate is an upper bound, and the pressure can be several powers of ten off, so any etching, onset or end of growth there is unsure. At 175 °C in rev-vdW-DF2; 200 °C in r²SCAN+rVV10 the cycles don't settle, but swing, and their mean is given. Such swings need the model's uniform layer, and may not be real.", "r²SCAN+rVV10": 573.0, "optB88-vdW": 623.0, "RPBE": 623.0}, {"member": "CoCp2", "note": "None up to 923 K in RPBE. With shared crowding, 623 K. How much of it would form wasn't calculated. At 350 °C rev-vdW-DF2 favours solid C after CoCp2, by 0.90 eV an atom; and Co3O4 after O2, by 0.69 eV an atom; and Co3O4 after NH3, by 0.47 eV an atom. The model keeps such atoms on top, for another dose to remove, so a real film may be less pure, or that solid. With no Hubbard U, rev-vdW-DF2 forms CoO from its elements with a static energy of -1.58 eV, 32% less in size than r²SCAN+rVV10's -2.33, so it may miss an oxide. The precursor's carbon has no sink in the model's main runs, so any that stays shuts the face, and limits the growth by assumption. A lack of deposition by the precursor alone, or a window's upper end, is therefore no sign that it's stable. In the other limit, if its carbon can also become graphite with no barrier, which may be too easy, the precursor alone first goes on depositing at 200 °C in rev-vdW-DF2. CoO leaves as fast as its vapour pressure in the model allows at 650 °C in RPBE. That rate is an upper bound, and the pressure can be several powers of ten off, so any etching, onset or end of growth there is unsure. ", "rev-vdW-DF2": 548.0, "r²SCAN+rVV10": 648.0, "optB88-vdW": 598.0}, {"member": "CoH(PF3)4", "note": "None up to 923 K in rev-vdW-DF2, r²SCAN+rVV10 and RPBE. The cycles already deposit from 398 K in rev-vdW-DF2 (solid Co3O4), 448 K in r²SCAN+rVV10 (solid Co3O4) and 373 K in optB88-vdW (solid Co3O4), and only the favouring of that solid keeps this from counting. How much of it would form wasn't calculated. With no Hubbard U, rev-vdW-DF2 forms CoO from its elements with a static energy of -1.58 eV, 32% less in size than r²SCAN+rVV10's -2.33, so it may miss an oxide. CoO leaves as fast as its vapour pressure in the model allows at 650 °C in RPBE. That rate is an upper bound, and the pressure can be several powers of ten off, so any etching, onset or end of growth there is unsure. Growth counts as self-limited at 625 to 650 °C in r²SCAN+rVV10, though it's unlimited at a lower temperature. Only thresholds tell the two apart, so it may still rise in step with the dose. ", "optB88-vdW": 423.0}]}, {"quantity": "the lowest temperature at which the precursor by itself goes on depositing its metal, or a carbide, nitride, oxide or phosphide of it, in K", "methods_and_checks": ["Our own mean-field simulations of thermal ALD on one face of the film, every 25 °C from 50 to 650 °C, with rate constants from plane-wave DFT: rev-vdW-DF2's structures and vibrations, and each functional's single points. The model has only the film's own surface and buries free carbon only where a quantity says so, so it can miss the decomposition that ends a real window. It assumes that by-products never return, so that an uphill cycle can run, that a dose of Si or B limits itself, and that just one layer of a compound film can react in a cycle, and mixes freely. It also assumes that H and a co-reactant's own species don't crowd the precursor's, though in DFT's layers they do. Many windows rest on that, so a note gives rev-vdW-DF2's value with shared crowding where it differs. Each cycle has its own list of steps, whose choice can change a carbon-bearing precursor's growth hundreds of times, and decide whether there is any. A full layer can jam, since a step's products need their whole size in it, which can give a false lack of growth. Growth can be very sensitive to those sizes: making one residue 7% smaller cut one cycle's a hundredfold, and giving fragments that differ only in H their own sizes, in place of one, moved some onsets by over 200 K, in several functionals alike. Growth counts as the film's where it's near its composition, the precursor doesn't go on depositing with its residues, and no one foreign solid stays favoured, with over one atom a nm² of its foreign elements on the face, through all the doses (in unlimited growth, the precursor's) of the last cycle, or of most of the last ones where they swing. One usually is after some dose, so a real film may be impure. Growth doesn't count as self-limited where a longer dose of the precursor, or of a co-reactant with Al or Zn, was found to raise the deposit steeply, to several layers. All four functionals put every checked deposition from a halide, a carbonyl or RuO4 too far uphill, by about half of its enthalpy's mean size, so a lack of growth, or etching, may be false even where they agree. This model missed our pass mark against published processes (70% of each outcome right, and temperatures within 50 K, better than guessing their median and 75% in order). So did an earlier version, whose cases guided its changes. It ran at its own doses, on flat faces, and is fitted to no case, but wasn't built blind to any. Growth counted, self-limited or not, at any temperature that the paper tried, unless one foreign solid stayed favoured. The figures are rev-vdW-DF2's. Its new cases are too few for a pass. Of 6 processes that grew the metal, it grew it in 3, but all of those are just old cases with one more dose. In 6 that grew an oxide or a nitride, it grew no metal, but nothing else either. For 7 precursors, its temperatures of decomposition were a mean 219 K from the published ones (42% of the absolute temperature; +162 K with its sign), or 120 K (23%; +40 K) if their carbon can become graphite, against 85 K for guessing their median. Many of the published ones are only upper bounds, and one is disputed. On the old cases, which are no test of the changes, it grew the metal in 19 of the 24 that did (RPBE in 4, and rev-vdW-DF2 in 2 if every adsorbate crowds every other), and wrongly in 3 of the 11 that didn't. It was off by 78 K (16%; +58 K) in 18 lowest reported temperatures of growth, against 47 K for guessing, and by 267 K (50%; +255 K) in 8 of decomposition, or 126 K (24%; +37 K) with graphite, against 86 K. Temperatures outside 50 to 650 °C count as those ends, and without graphite 9 of the 15 precursors didn't decompose below 650 °C. Most of the processes that grew the metal burn the ligands of Ru, Rh or Ir, and none confirms the model's growth from a chloride, or of a silicide or an aluminide. The model also missed our pass mark on published processes for Co, Cu, Ni, Pt, W and four nitrides, with no silicide or aluminide among them. They were listed beforehand, but the model was then changed after runs on closely related cycles, and a few weren't calculated. In rev-vdW-DF2 it grew the metal in 13 of 15 that did (7 if every adsorbate crowds every other, and 4 in RPBE), though two of those were only a Cu precursor's own decomposition. The count stayed at 13 until more of nitrogen's steps were added, which made it 14, but that came after these results had been seen, so the gain is no test. It grew the metal in just 2 of 12 more that had been set aside as poorer tests. It grew a conducting nitride in 2 of 10 that did, and only from 450 °C. Of 28 that gave an oxide, another nitride or nothing, it wrongly grew the conductor in 11 (4 with that crowding), and nothing in 14. With O₂ or O₃ as the only co-reactant, all 12 processes of Co, Cu, Ni and W really gave oxides, but it gave the metal in 7. It was off by a mean 122 K (23% of the absolute temperature; +89 K with its sign) in 11 lowest reported temperatures of growth, most of all on the nitrides, against 79 K for guessing their median. In 11 temperatures of decomposition, many only bounds and none on Cu or Ni, it was off by 264 K (51%; +264 K), or 135 K (26%; +84 K) with graphite, against 66 K. Those figures count as 650 °C the 2 that didn't grow below that, and the 7 that didn't decompose (1 with graphite)."], "members": [{"member": "Co(CH2CHCH2)(CO)3", "note": "No temperature can be given in rev-vdW-DF2, optB88-vdW and RPBE. With shared crowding, 748 K. With no Hubbard U, rev-vdW-DF2 forms CoO from its elements with a static energy of -1.58 eV, 32% less in size than r²SCAN+rVV10's -2.33, so it may miss an oxide. The precursor's carbon has no sink in the model's main runs, so any that stays shuts the face, and limits the growth by assumption. A lack of deposition by the precursor alone, or a window's upper end, is therefore no sign that it's stable. Near or below the simulated amounts of C*, DFT's layers rebuild the face or react, so their saturation is unsure, and a real face may go on reacting."}, {"member": "Co(CO)3(NO)", "note": "No temperature can be given in RPBE. With no Hubbard U, rev-vdW-DF2 forms CoO from its elements with a static energy of -1.58 eV, 32% less in size than r²SCAN+rVV10's -2.33, so it may miss an oxide. That run has only the shared steps, and may crowd the precursor's own O, N or Si differently, so either result may be false. The precursor's carbon has no sink in the model's main runs, so any that stays shuts the face, and limits the growth by assumption. A lack of deposition by the precursor alone, or a window's upper end, is therefore no sign that it's stable. In the other limit, if its carbon can also become graphite with no barrier, which may be too easy, the precursor alone first goes on depositing at 225 °C in rev-vdW-DF2.", "rev-vdW-DF2": 498.0, "r²SCAN+rVV10": 448.0, "optB88-vdW": 498.0}, {"member": "Co(EtCp)2", "note": "No temperature can be given in rev-vdW-DF2, r²SCAN+rVV10, optB88-vdW and RPBE. The precursor's carbon has no sink in the model's main runs, so any that stays shuts the face, and limits the growth by assumption. A lack of deposition by the precursor alone, or a window's upper end, is therefore no sign that it's stable. In the other limit, if its carbon can also become graphite with no barrier, which may be too easy, the precursor alone first goes on depositing at 200 °C in rev-vdW-DF2. Near or below the simulated amounts of C*, DFT's layers rebuild the face or react, so their saturation is unsure, and a real face may go on reacting."}, {"member": "Co(Me-amd)2", "note": "No temperature can be given in rev-vdW-DF2, r²SCAN+rVV10, optB88-vdW and RPBE. The precursor's carbon has no sink in the model's main runs, so any that stays shuts the face, and limits the growth by assumption. A lack of deposition by the precursor alone, or a window's upper end, is therefore no sign that it's stable. In the other limit, if its carbon can also become graphite with no barrier, which may be too easy, the precursor alone first goes on depositing at 250 °C in rev-vdW-DF2. Each functional takes free Co(Me-amd)2 at its own lowest spin, with 1 unpaired electron in rev-vdW-DF2, but 3 in r²SCAN+rVV10. On the face they all began from rev-vdW-DF2's spin, so one that favours another may bind it too weakly, by up to several tenths of an eV. Near or below the simulated amounts of C* and CN*, DFT's layers rebuild the face or react, so their saturation is unsure, and a real face may go on reacting."}, {"member": "Co(acac)2", "note": "No temperature can be given in rev-vdW-DF2, r²SCAN+rVV10, optB88-vdW and RPBE. With no Hubbard U, rev-vdW-DF2 forms CoO from its elements with a static energy of -1.58 eV, 32% less in size than r²SCAN+rVV10's -2.33, so it may miss an oxide. The precursor's carbon has no sink in the model's main runs, so any that stays shuts the face, and limits the growth by assumption. A lack of deposition by the precursor alone, or a window's upper end, is therefore no sign that it's stable. Each functional takes free Co(acac)2 at its own lowest spin, with 1 unpaired electron in rev-vdW-DF2, but 3 in r²SCAN+rVV10. On the face they all began from rev-vdW-DF2's spin, so one that favours another may bind it too weakly, by up to several tenths of an eV. Near or below the simulated amounts of C*, DFT's layers rebuild the face or react, so their saturation is unsure, and a real face may go on reacting."}, {"member": "Co(acac)3", "note": "No temperature can be given in rev-vdW-DF2, r²SCAN+rVV10, optB88-vdW and RPBE. With no Hubbard U, rev-vdW-DF2 forms CoO from its elements with a static energy of -1.58 eV, 32% less in size than r²SCAN+rVV10's -2.33, so it may miss an oxide. As the precursor lands, a ligand already lets go of much of its hold on the metal, so its binding includes that, and its first barriers aren't those of the whole molecule. Whether a search finds such a form is partly chance, and can make similar precursors' binding differ by over 2 eV. The precursor's carbon has no sink in the model's main runs, so any that stays shuts the face, and limits the growth by assumption. A lack of deposition by the precursor alone, or a window's upper end, is therefore no sign that it's stable. In the other limit, if its carbon can also become graphite with no barrier, which may be too easy, the precursor alone first goes on depositing at 175 °C in rev-vdW-DF2. Near or below the simulated amounts of C*, DFT's layers rebuild the face or react, so their saturation is unsure, and a real face may go on reacting."}, {"member": "Co(iPr-amd)2", "note": "No temperature can be given in rev-vdW-DF2, r²SCAN+rVV10, optB88-vdW and RPBE. As the precursor lands, a ligand already lets go of much of its hold on the metal, so its binding includes that, and its first barriers aren't those of the whole molecule. Whether a search finds such a form is partly chance, and can make similar precursors' binding differ by over 2 eV. The precursor's carbon has no sink in the model's main runs, so any that stays shuts the face, and limits the growth by assumption. A lack of deposition by the precursor alone, or a window's upper end, is therefore no sign that it's stable. In the other limit, if its carbon can also become graphite with no barrier, which may be too easy, the precursor alone first goes on depositing at 375 °C in rev-vdW-DF2. Each functional takes free Co(iPr-amd)2 at its own lowest spin, with 1 unpaired electron in rev-vdW-DF2, but 3 in r²SCAN+rVV10 and 3 in RPBE. On the face they all began from rev-vdW-DF2's spin, so one that favours another may bind it too weakly, by up to several tenths of an eV. Near or below the simulated amounts of C*, DFT's layers rebuild the face or react, so their saturation is unsure, and a real face may go on reacting."}, {"member": "Co(tmeda)Cl2", "note": "No temperature can be given in rev-vdW-DF2, r²SCAN+rVV10, optB88-vdW and RPBE. The precursor's carbon has no sink in the model's main runs, so any that stays shuts the face, and limits the growth by assumption. A lack of deposition by the precursor alone, or a window's upper end, is therefore no sign that it's stable. In the other limit, if its carbon can also become graphite with no barrier, which may be too easy, the precursor alone still stops up to 650 °C in rev-vdW-DF2. Other residues, or fragments that don't reach bare C, can still shut the face, so that is no sign of stability either."}, {"member": "Co2(CO)8", "note": "Perhaps lower in rev-vdW-DF2, r²SCAN+rVV10, optB88-vdW and RPBE. With no Hubbard U, rev-vdW-DF2 forms CoO from its elements with a static energy of -1.58 eV, 32% less in size than r²SCAN+rVV10's -2.33, so it may miss an oxide. The precursor's carbon has no sink in the model's main runs, so any that stays shuts the face, and limits the growth by assumption. A lack of deposition by the precursor alone, or a window's upper end, is therefore no sign that it's stable. In the other limit, if its carbon can also become graphite with no barrier, which may be too easy, the precursor alone first goes on depositing at 50 °C in rev-vdW-DF2.", "rev-vdW-DF2": 323.0, "r²SCAN+rVV10": 323.0, "optB88-vdW": 323.0, "RPBE": 323.0}, {"member": "CoCl2", "note": "None up to 923 K in r²SCAN+rVV10 and RPBE. For this halide the functionals may err downhill. rev-vdW-DF2's enthalpy of 1/2 [CoCl2]2(g) → Co(s) + Cl2(g) at 25 °C is 0.99 eV, 40% under ωB97M-V's 1.66 (which uses the metal's measured sublimation), and optB88-vdW's is near it. So their growth, above all by the precursor alone, may be false or begin too cold. In rev-vdW-DF2 CoCl2's dose is over 10,000 times its vapour pressure at 50 to 225 °C, so it would probably just condense there. The model doesn't let it, so any growth there may be false.", "rev-vdW-DF2": 573.0, "optB88-vdW": 623.0}, {"member": "CoCp(CO)2", "note": "No temperature can be given in rev-vdW-DF2, r²SCAN+rVV10, optB88-vdW and RPBE. With no Hubbard U, rev-vdW-DF2 forms CoO from its elements with a static energy of -1.58 eV, 32% less in size than r²SCAN+rVV10's -2.33, so it may miss an oxide. The precursor's carbon has no sink in the model's main runs, so any that stays shuts the face, and limits the growth by assumption. A lack of deposition by the precursor alone, or a window's upper end, is therefore no sign that it's stable. In the other limit, if its carbon can also become graphite with no barrier, which may be too easy, the precursor alone first goes on depositing at 225 °C in rev-vdW-DF2."}, {"member": "CoCp2", "note": "No temperature can be given in rev-vdW-DF2, r²SCAN+rVV10, optB88-vdW and RPBE. The precursor's carbon has no sink in the model's main runs, so any that stays shuts the face, and limits the growth by assumption. A lack of deposition by the precursor alone, or a window's upper end, is therefore no sign that it's stable. In the other limit, if its carbon can also become graphite with no barrier, which may be too easy, the precursor alone first goes on depositing at 200 °C in rev-vdW-DF2."}, {"member": "CoH(PF3)4", "note": "None up to 923 K in RPBE. Perhaps lower in optB88-vdW.", "rev-vdW-DF2": 348.0, "r²SCAN+rVV10": 573.0, "optB88-vdW": 323.0}]}, {"quantity": "the lowest temperature at which one dose of the precursor by itself leaves a C atom a nm² in broken ligands, in K", "methods_and_checks": ["Our own mean-field simulations of thermal ALD on one face of the film, every 25 °C from 50 to 650 °C, with rate constants from plane-wave DFT: rev-vdW-DF2's structures and vibrations, and each functional's single points. The model has only the film's own surface and buries free carbon only where a quantity says so, so it can miss the decomposition that ends a real window. It assumes that by-products never return, so that an uphill cycle can run, that a dose of Si or B limits itself, and that just one layer of a compound film can react in a cycle, and mixes freely. It also assumes that H and a co-reactant's own species don't crowd the precursor's, though in DFT's layers they do. Many windows rest on that, so a note gives rev-vdW-DF2's value with shared crowding where it differs. Each cycle has its own list of steps, whose choice can change a carbon-bearing precursor's growth hundreds of times, and decide whether there is any. A full layer can jam, since a step's products need their whole size in it, which can give a false lack of growth. Growth can be very sensitive to those sizes: making one residue 7% smaller cut one cycle's a hundredfold, and giving fragments that differ only in H their own sizes, in place of one, moved some onsets by over 200 K, in several functionals alike. Growth counts as the film's where it's near its composition, the precursor doesn't go on depositing with its residues, and no one foreign solid stays favoured, with over one atom a nm² of its foreign elements on the face, through all the doses (in unlimited growth, the precursor's) of the last cycle, or of most of the last ones where they swing. One usually is after some dose, so a real film may be impure. Growth doesn't count as self-limited where a longer dose of the precursor, or of a co-reactant with Al or Zn, was found to raise the deposit steeply, to several layers. All four functionals put every checked deposition from a halide, a carbonyl or RuO4 too far uphill, by about half of its enthalpy's mean size, so a lack of growth, or etching, may be false even where they agree. This model missed our pass mark against published processes (70% of each outcome right, and temperatures within 50 K, better than guessing their median and 75% in order). So did an earlier version, whose cases guided its changes. It ran at its own doses, on flat faces, and is fitted to no case, but wasn't built blind to any. Growth counted, self-limited or not, at any temperature that the paper tried, unless one foreign solid stayed favoured. The figures are rev-vdW-DF2's. Its new cases are too few for a pass. Of 6 processes that grew the metal, it grew it in 3, but all of those are just old cases with one more dose. In 6 that grew an oxide or a nitride, it grew no metal, but nothing else either. For 7 precursors, its temperatures of decomposition were a mean 219 K from the published ones (42% of the absolute temperature; +162 K with its sign), or 120 K (23%; +40 K) if their carbon can become graphite, against 85 K for guessing their median. Many of the published ones are only upper bounds, and one is disputed. On the old cases, which are no test of the changes, it grew the metal in 19 of the 24 that did (RPBE in 4, and rev-vdW-DF2 in 2 if every adsorbate crowds every other), and wrongly in 3 of the 11 that didn't. It was off by 78 K (16%; +58 K) in 18 lowest reported temperatures of growth, against 47 K for guessing, and by 267 K (50%; +255 K) in 8 of decomposition, or 126 K (24%; +37 K) with graphite, against 86 K. Temperatures outside 50 to 650 °C count as those ends, and without graphite 9 of the 15 precursors didn't decompose below 650 °C. Most of the processes that grew the metal burn the ligands of Ru, Rh or Ir, and none confirms the model's growth from a chloride, or of a silicide or an aluminide. The model also missed our pass mark on published processes for Co, Cu, Ni, Pt, W and four nitrides, with no silicide or aluminide among them. They were listed beforehand, but the model was then changed after runs on closely related cycles, and a few weren't calculated. In rev-vdW-DF2 it grew the metal in 13 of 15 that did (7 if every adsorbate crowds every other, and 4 in RPBE), though two of those were only a Cu precursor's own decomposition. The count stayed at 13 until more of nitrogen's steps were added, which made it 14, but that came after these results had been seen, so the gain is no test. It grew the metal in just 2 of 12 more that had been set aside as poorer tests. It grew a conducting nitride in 2 of 10 that did, and only from 450 °C. Of 28 that gave an oxide, another nitride or nothing, it wrongly grew the conductor in 11 (4 with that crowding), and nothing in 14. With O₂ or O₃ as the only co-reactant, all 12 processes of Co, Cu, Ni and W really gave oxides, but it gave the metal in 7. It was off by a mean 122 K (23% of the absolute temperature; +89 K with its sign) in 11 lowest reported temperatures of growth, most of all on the nitrides, against 79 K for guessing their median. In 11 temperatures of decomposition, many only bounds and none on Cu or Ni, it was off by 264 K (51%; +264 K), or 135 K (26%; +84 K) with graphite, against 66 K. Those figures count as 650 °C the 2 that didn't grow below that, and the 7 that didn't decompose (1 with graphite)."], "members": [{"member": "Co(CH2CHCH2)(CO)3", "note": "Perhaps lower in rev-vdW-DF2, r²SCAN+rVV10, optB88-vdW and RPBE. With no Hubbard U, rev-vdW-DF2 forms CoO from its elements with a static energy of -1.58 eV, 32% less in size than r²SCAN+rVV10's -2.33, so it may miss an oxide. The precursor's carbon has no sink in the model's main runs, so any that stays shuts the face, and limits the growth by assumption. A lack of deposition by the precursor alone, or a window's upper end, is therefore no sign that it's stable. Near or below the simulated amounts of C*, DFT's layers rebuild the face or react, so their saturation is unsure, and a real face may go on reacting.", "rev-vdW-DF2": 323.0, "r²SCAN+rVV10": 323.0, "optB88-vdW": 323.0, "RPBE": 323.0}, {"member": "Co(CO)3(NO)", "note": "None up to 923 K in rev-vdW-DF2, r²SCAN+rVV10, optB88-vdW and RPBE. In optB88-vdW it may lie at a temperature above 673 K whose equations couldn't be integrated. With no Hubbard U, rev-vdW-DF2 forms CoO from its elements with a static energy of -1.58 eV, 32% less in size than r²SCAN+rVV10's -2.33, so it may miss an oxide. That run has only the shared steps, and may crowd the precursor's own O, N or Si differently, so either result may be false. The precursor's carbon has no sink in the model's main runs, so any that stays shuts the face, and limits the growth by assumption. A lack of deposition by the precursor alone, or a window's upper end, is therefore no sign that it's stable. In the other limit, if its carbon can also become graphite with no barrier, which may be too easy, the precursor alone first goes on depositing at 225 °C in rev-vdW-DF2."}, {"member": "Co(EtCp)2", "note": "None up to 923 K in RPBE. Perhaps lower in rev-vdW-DF2, r²SCAN+rVV10 and optB88-vdW. The precursor's carbon has no sink in the model's main runs, so any that stays shuts the face, and limits the growth by assumption. A lack of deposition by the precursor alone, or a window's upper end, is therefore no sign that it's stable. In the other limit, if its carbon can also become graphite with no barrier, which may be too easy, the precursor alone first goes on depositing at 200 °C in rev-vdW-DF2. Near or below the simulated amounts of C*, DFT's layers rebuild the face or react, so their saturation is unsure, and a real face may go on reacting.", "rev-vdW-DF2": 323.0, "r²SCAN+rVV10": 323.0, "optB88-vdW": 323.0}, {"member": "Co(Me-amd)2", "note": "None up to 923 K in RPBE. Perhaps lower in rev-vdW-DF2, r²SCAN+rVV10 and optB88-vdW. The precursor's carbon has no sink in the model's main runs, so any that stays shuts the face, and limits the growth by assumption. A lack of deposition by the precursor alone, or a window's upper end, is therefore no sign that it's stable. In the other limit, if its carbon can also become graphite with no barrier, which may be too easy, the precursor alone first goes on depositing at 250 °C in rev-vdW-DF2. Each functional takes free Co(Me-amd)2 at its own lowest spin, with 1 unpaired electron in rev-vdW-DF2, but 3 in r²SCAN+rVV10. On the face they all began from rev-vdW-DF2's spin, so one that favours another may bind it too weakly, by up to several tenths of an eV. Near or below the simulated amounts of C* and CN*, DFT's layers rebuild the face or react, so their saturation is unsure, and a real face may go on reacting.", "rev-vdW-DF2": 323.0, "r²SCAN+rVV10": 323.0, "optB88-vdW": 323.0}, {"member": "Co(acac)2", "note": "None up to 923 K in RPBE. Perhaps lower in rev-vdW-DF2, r²SCAN+rVV10 and optB88-vdW. With no Hubbard U, rev-vdW-DF2 forms CoO from its elements with a static energy of -1.58 eV, 32% less in size than r²SCAN+rVV10's -2.33, so it may miss an oxide. The precursor's carbon has no sink in the model's main runs, so any that stays shuts the face, and limits the growth by assumption. A lack of deposition by the precursor alone, or a window's upper end, is therefore no sign that it's stable. Each functional takes free Co(acac)2 at its own lowest spin, with 1 unpaired electron in rev-vdW-DF2, but 3 in r²SCAN+rVV10. On the face they all began from rev-vdW-DF2's spin, so one that favours another may bind it too weakly, by up to several tenths of an eV. Near or below the simulated amounts of C*, DFT's layers rebuild the face or react, so their saturation is unsure, and a real face may go on reacting.", "rev-vdW-DF2": 323.0, "r²SCAN+rVV10": 323.0, "optB88-vdW": 323.0}, {"member": "Co(acac)3", "note": "None up to 923 K in RPBE. Perhaps lower in rev-vdW-DF2, r²SCAN+rVV10 and optB88-vdW. With no Hubbard U, rev-vdW-DF2 forms CoO from its elements with a static energy of -1.58 eV, 32% less in size than r²SCAN+rVV10's -2.33, so it may miss an oxide. As the precursor lands, a ligand already lets go of much of its hold on the metal, so its binding includes that, and its first barriers aren't those of the whole molecule. Whether a search finds such a form is partly chance, and can make similar precursors' binding differ by over 2 eV. The precursor's carbon has no sink in the model's main runs, so any that stays shuts the face, and limits the growth by assumption. A lack of deposition by the precursor alone, or a window's upper end, is therefore no sign that it's stable. In the other limit, if its carbon can also become graphite with no barrier, which may be too easy, the precursor alone first goes on depositing at 175 °C in rev-vdW-DF2. Near or below the simulated amounts of C*, DFT's layers rebuild the face or react, so their saturation is unsure, and a real face may go on reacting.", "rev-vdW-DF2": 323.0, "r²SCAN+rVV10": 323.0, "optB88-vdW": 323.0}, {"member": "Co(iPr-amd)2", "note": "None up to 923 K in RPBE. Perhaps lower in rev-vdW-DF2, r²SCAN+rVV10 and optB88-vdW. As the precursor lands, a ligand already lets go of much of its hold on the metal, so its binding includes that, and its first barriers aren't those of the whole molecule. Whether a search finds such a form is partly chance, and can make similar precursors' binding differ by over 2 eV. The precursor's carbon has no sink in the model's main runs, so any that stays shuts the face, and limits the growth by assumption. A lack of deposition by the precursor alone, or a window's upper end, is therefore no sign that it's stable. In the other limit, if its carbon can also become graphite with no barrier, which may be too easy, the precursor alone first goes on depositing at 375 °C in rev-vdW-DF2. Each functional takes free Co(iPr-amd)2 at its own lowest spin, with 1 unpaired electron in rev-vdW-DF2, but 3 in r²SCAN+rVV10 and 3 in RPBE. On the face they all began from rev-vdW-DF2's spin, so one that favours another may bind it too weakly, by up to several tenths of an eV. Near or below the simulated amounts of C*, DFT's layers rebuild the face or react, so their saturation is unsure, and a real face may go on reacting.", "rev-vdW-DF2": 323.0, "r²SCAN+rVV10": 323.0, "optB88-vdW": 323.0}, {"member": "Co(tmeda)Cl2", "note": "None up to 923 K in RPBE. The precursor's carbon has no sink in the model's main runs, so any that stays shuts the face, and limits the growth by assumption. A lack of deposition by the precursor alone, or a window's upper end, is therefore no sign that it's stable. In the other limit, if its carbon can also become graphite with no barrier, which may be too easy, the precursor alone still stops up to 650 °C in rev-vdW-DF2. Other residues, or fragments that don't reach bare C, can still shut the face, so that is no sign of stability either.", "r²SCAN+rVV10": 498.0}, {"member": "Co2(CO)8", "note": "None up to 923 K in rev-vdW-DF2, r²SCAN+rVV10, optB88-vdW and RPBE. With no Hubbard U, rev-vdW-DF2 forms CoO from its elements with a static energy of -1.58 eV, 32% less in size than r²SCAN+rVV10's -2.33, so it may miss an oxide. The precursor's carbon has no sink in the model's main runs, so any that stays shuts the face, and limits the growth by assumption. A lack of deposition by the precursor alone, or a window's upper end, is therefore no sign that it's stable. In the other limit, if its carbon can also become graphite with no barrier, which may be too easy, the precursor alone first goes on depositing at 50 °C in rev-vdW-DF2."}, {"member": "CoCp(CO)2", "note": "Perhaps lower in rev-vdW-DF2, r²SCAN+rVV10 and optB88-vdW. With no Hubbard U, rev-vdW-DF2 forms CoO from its elements with a static energy of -1.58 eV, 32% less in size than r²SCAN+rVV10's -2.33, so it may miss an oxide. The precursor's carbon has no sink in the model's main runs, so any that stays shuts the face, and limits the growth by assumption. A lack of deposition by the precursor alone, or a window's upper end, is therefore no sign that it's stable. In the other limit, if its carbon can also become graphite with no barrier, which may be too easy, the precursor alone first goes on depositing at 225 °C in rev-vdW-DF2.", "rev-vdW-DF2": 323.0, "r²SCAN+rVV10": 323.0, "optB88-vdW": 323.0, "RPBE": 423.0}, {"member": "CoCp2", "note": "None up to 923 K in RPBE. Perhaps lower in rev-vdW-DF2, r²SCAN+rVV10 and optB88-vdW. The precursor's carbon has no sink in the model's main runs, so any that stays shuts the face, and limits the growth by assumption. A lack of deposition by the precursor alone, or a window's upper end, is therefore no sign that it's stable. In the other limit, if its carbon can also become graphite with no barrier, which may be too easy, the precursor alone first goes on depositing at 200 °C in rev-vdW-DF2.", "rev-vdW-DF2": 323.0, "r²SCAN+rVV10": 323.0, "optB88-vdW": 323.0}]}, {"quantity": "the lowest temperature at which the precursor by itself goes on depositing if its carbon can also become graphite with no barrier, in K", "methods_and_checks": ["Our own mean-field simulations of thermal ALD on one face of the film, every 25 °C from 50 to 650 °C, with rate constants from plane-wave DFT: rev-vdW-DF2's structures and vibrations, and each functional's single points. The model has only the film's own surface and buries free carbon only where a quantity says so, so it can miss the decomposition that ends a real window. It assumes that by-products never return, so that an uphill cycle can run, that a dose of Si or B limits itself, and that just one layer of a compound film can react in a cycle, and mixes freely. It also assumes that H and a co-reactant's own species don't crowd the precursor's, though in DFT's layers they do. Many windows rest on that, so a note gives rev-vdW-DF2's value with shared crowding where it differs. Each cycle has its own list of steps, whose choice can change a carbon-bearing precursor's growth hundreds of times, and decide whether there is any. A full layer can jam, since a step's products need their whole size in it, which can give a false lack of growth. Growth can be very sensitive to those sizes: making one residue 7% smaller cut one cycle's a hundredfold, and giving fragments that differ only in H their own sizes, in place of one, moved some onsets by over 200 K, in several functionals alike. Growth counts as the film's where it's near its composition, the precursor doesn't go on depositing with its residues, and no one foreign solid stays favoured, with over one atom a nm² of its foreign elements on the face, through all the doses (in unlimited growth, the precursor's) of the last cycle, or of most of the last ones where they swing. One usually is after some dose, so a real film may be impure. Growth doesn't count as self-limited where a longer dose of the precursor, or of a co-reactant with Al or Zn, was found to raise the deposit steeply, to several layers. All four functionals put every checked deposition from a halide, a carbonyl or RuO4 too far uphill, by about half of its enthalpy's mean size, so a lack of growth, or etching, may be false even where they agree. This model missed our pass mark against published processes (70% of each outcome right, and temperatures within 50 K, better than guessing their median and 75% in order). So did an earlier version, whose cases guided its changes. It ran at its own doses, on flat faces, and is fitted to no case, but wasn't built blind to any. Growth counted, self-limited or not, at any temperature that the paper tried, unless one foreign solid stayed favoured. The figures are rev-vdW-DF2's. Its new cases are too few for a pass. Of 6 processes that grew the metal, it grew it in 3, but all of those are just old cases with one more dose. In 6 that grew an oxide or a nitride, it grew no metal, but nothing else either. For 7 precursors, its temperatures of decomposition were a mean 219 K from the published ones (42% of the absolute temperature; +162 K with its sign), or 120 K (23%; +40 K) if their carbon can become graphite, against 85 K for guessing their median. Many of the published ones are only upper bounds, and one is disputed. On the old cases, which are no test of the changes, it grew the metal in 19 of the 24 that did (RPBE in 4, and rev-vdW-DF2 in 2 if every adsorbate crowds every other), and wrongly in 3 of the 11 that didn't. It was off by 78 K (16%; +58 K) in 18 lowest reported temperatures of growth, against 47 K for guessing, and by 267 K (50%; +255 K) in 8 of decomposition, or 126 K (24%; +37 K) with graphite, against 86 K. Temperatures outside 50 to 650 °C count as those ends, and without graphite 9 of the 15 precursors didn't decompose below 650 °C. Most of the processes that grew the metal burn the ligands of Ru, Rh or Ir, and none confirms the model's growth from a chloride, or of a silicide or an aluminide. The model also missed our pass mark on published processes for Co, Cu, Ni, Pt, W and four nitrides, with no silicide or aluminide among them. They were listed beforehand, but the model was then changed after runs on closely related cycles, and a few weren't calculated. In rev-vdW-DF2 it grew the metal in 13 of 15 that did (7 if every adsorbate crowds every other, and 4 in RPBE), though two of those were only a Cu precursor's own decomposition. The count stayed at 13 until more of nitrogen's steps were added, which made it 14, but that came after these results had been seen, so the gain is no test. It grew the metal in just 2 of 12 more that had been set aside as poorer tests. It grew a conducting nitride in 2 of 10 that did, and only from 450 °C. Of 28 that gave an oxide, another nitride or nothing, it wrongly grew the conductor in 11 (4 with that crowding), and nothing in 14. With O₂ or O₃ as the only co-reactant, all 12 processes of Co, Cu, Ni and W really gave oxides, but it gave the metal in 7. It was off by a mean 122 K (23% of the absolute temperature; +89 K with its sign) in 11 lowest reported temperatures of growth, most of all on the nitrides, against 79 K for guessing their median. In 11 temperatures of decomposition, many only bounds and none on Cu or Ni, it was off by 264 K (51%; +264 K), or 135 K (26%; +84 K) with graphite, against 66 K. Those figures count as 650 °C the 2 that didn't grow below that, and the 7 that didn't decompose (1 with graphite)."], "members": [{"member": "Co(CH2CHCH2)(CO)3", "note": "With shared crowding, 423 K. With no Hubbard U, rev-vdW-DF2 forms CoO from its elements with a static energy of -1.58 eV, 32% less in size than r²SCAN+rVV10's -2.33, so it may miss an oxide. The precursor's carbon has no sink in the model's main runs, so any that stays shuts the face, and limits the growth by assumption. A lack of deposition by the precursor alone, or a window's upper end, is therefore no sign that it's stable. Near or below the simulated amounts of C*, DFT's layers rebuild the face or react, so their saturation is unsure, and a real face may go on reacting.", "rev-vdW-DF2": 373.0, "r²SCAN+rVV10": 423.0, "optB88-vdW": 398.0, "RPBE": 423.0}, {"member": "Co(CO)3(NO)", "note": "No temperature can be given in RPBE. With no Hubbard U, rev-vdW-DF2 forms CoO from its elements with a static energy of -1.58 eV, 32% less in size than r²SCAN+rVV10's -2.33, so it may miss an oxide. That run has only the shared steps, and may crowd the precursor's own O, N or Si differently, so either result may be false. The precursor's carbon has no sink in the model's main runs, so any that stays shuts the face, and limits the growth by assumption. A lack of deposition by the precursor alone, or a window's upper end, is therefore no sign that it's stable. In the other limit, if its carbon can also become graphite with no barrier, which may be too easy, the precursor alone first goes on depositing at 225 °C in rev-vdW-DF2.", "rev-vdW-DF2": 498.0, "r²SCAN+rVV10": 448.0, "optB88-vdW": 498.0}, {"member": "Co(EtCp)2", "note": "No temperature can be given in RPBE. With shared crowding, 498 K. The precursor's carbon has no sink in the model's main runs, so any that stays shuts the face, and limits the growth by assumption. A lack of deposition by the precursor alone, or a window's upper end, is therefore no sign that it's stable. In the other limit, if its carbon can also become graphite with no barrier, which may be too easy, the precursor alone first goes on depositing at 200 °C in rev-vdW-DF2. Near or below the simulated amounts of C*, DFT's layers rebuild the face or react, so their saturation is unsure, and a real face may go on reacting."}, {"member": "Co(Me-amd)2", "note": "No temperature can be given in RPBE. The precursor's carbon has no sink in the model's main runs, so any that stays shuts the face, and limits the growth by assumption. A lack of deposition by the precursor alone, or a window's upper end, is therefore no sign that it's stable. In the other limit, if its carbon can also become graphite with no barrier, which may be too easy, the precursor alone first goes on depositing at 250 °C in rev-vdW-DF2. Each functional takes free Co(Me-amd)2 at its own lowest spin, with 1 unpaired electron in rev-vdW-DF2, but 3 in r²SCAN+rVV10. On the face they all began from rev-vdW-DF2's spin, so one that favours another may bind it too weakly, by up to several tenths of an eV. Near or below the simulated amounts of C* and CN*, DFT's layers rebuild the face or react, so their saturation is unsure, and a real face may go on reacting.", "rev-vdW-DF2": 523.0, "r²SCAN+rVV10": 573.0, "optB88-vdW": 548.0}, {"member": "Co(acac)2", "note": "No temperature can be given in RPBE. With no Hubbard U, rev-vdW-DF2 forms CoO from its elements with a static energy of -1.58 eV, 32% less in size than r²SCAN+rVV10's -2.33, so it may miss an oxide. The precursor's carbon has no sink in the model's main runs, so any that stays shuts the face, and limits the growth by assumption. A lack of deposition by the precursor alone, or a window's upper end, is therefore no sign that it's stable. Each functional takes free Co(acac)2 at its own lowest spin, with 1 unpaired electron in rev-vdW-DF2, but 3 in r²SCAN+rVV10. On the face they all began from rev-vdW-DF2's spin, so one that favours another may bind it too weakly, by up to several tenths of an eV. Near or below the simulated amounts of C*, DFT's layers rebuild the face or react, so their saturation is unsure, and a real face may go on reacting.", "rev-vdW-DF2": 423.0, "optB88-vdW": 423.0}, {"member": "Co(acac)3", "note": "No temperature can be given in RPBE. With no Hubbard U, rev-vdW-DF2 forms CoO from its elements with a static energy of -1.58 eV, 32% less in size than r²SCAN+rVV10's -2.33, so it may miss an oxide. As the precursor lands, a ligand already lets go of much of its hold on the metal, so its binding includes that, and its first barriers aren't those of the whole molecule. Whether a search finds such a form is partly chance, and can make similar precursors' binding differ by over 2 eV. The precursor's carbon has no sink in the model's main runs, so any that stays shuts the face, and limits the growth by assumption. A lack of deposition by the precursor alone, or a window's upper end, is therefore no sign that it's stable. In the other limit, if its carbon can also become graphite with no barrier, which may be too easy, the precursor alone first goes on depositing at 175 °C in rev-vdW-DF2. Near or below the simulated amounts of C*, DFT's layers rebuild the face or react, so their saturation is unsure, and a real face may go on reacting.", "rev-vdW-DF2": 448.0, "optB88-vdW": 423.0}, {"member": "Co(iPr-amd)2", "note": "No temperature can be given in RPBE. As the precursor lands, a ligand already lets go of much of its hold on the metal, so its binding includes that, and its first barriers aren't those of the whole molecule. Whether a search finds such a form is partly chance, and can make similar precursors' binding differ by over 2 eV. The precursor's carbon has no sink in the model's main runs, so any that stays shuts the face, and limits the growth by assumption. A lack of deposition by the precursor alone, or a window's upper end, is therefore no sign that it's stable. In the other limit, if its carbon can also become graphite with no barrier, which may be too easy, the precursor alone first goes on depositing at 375 °C in rev-vdW-DF2. Each functional takes free Co(iPr-amd)2 at its own lowest spin, with 1 unpaired electron in rev-vdW-DF2, but 3 in r²SCAN+rVV10 and 3 in RPBE. On the face they all began from rev-vdW-DF2's spin, so one that favours another may bind it too weakly, by up to several tenths of an eV. Near or below the simulated amounts of C*, DFT's layers rebuild the face or react, so their saturation is unsure, and a real face may go on reacting.", "rev-vdW-DF2": 648.0, "optB88-vdW": 648.0}, {"member": "Co(tmeda)Cl2", "note": "No temperature can be given in rev-vdW-DF2, r²SCAN+rVV10, optB88-vdW and RPBE. The precursor's carbon has no sink in the model's main runs, so any that stays shuts the face, and limits the growth by assumption. A lack of deposition by the precursor alone, or a window's upper end, is therefore no sign that it's stable. In the other limit, if its carbon can also become graphite with no barrier, which may be too easy, the precursor alone still stops up to 650 °C in rev-vdW-DF2. Other residues, or fragments that don't reach bare C, can still shut the face, so that is no sign of stability either."}, {"member": "Co2(CO)8", "note": "Perhaps lower in rev-vdW-DF2, r²SCAN+rVV10, optB88-vdW and RPBE. With no Hubbard U, rev-vdW-DF2 forms CoO from its elements with a static energy of -1.58 eV, 32% less in size than r²SCAN+rVV10's -2.33, so it may miss an oxide. The precursor's carbon has no sink in the model's main runs, so any that stays shuts the face, and limits the growth by assumption. A lack of deposition by the precursor alone, or a window's upper end, is therefore no sign that it's stable. In the other limit, if its carbon can also become graphite with no barrier, which may be too easy, the precursor alone first goes on depositing at 50 °C in rev-vdW-DF2.", "rev-vdW-DF2": 323.0, "r²SCAN+rVV10": 323.0, "optB88-vdW": 323.0, "RPBE": 323.0}, {"member": "CoCp(CO)2", "note": "With shared crowding, 523 K. With no Hubbard U, rev-vdW-DF2 forms CoO from its elements with a static energy of -1.58 eV, 32% less in size than r²SCAN+rVV10's -2.33, so it may miss an oxide. The precursor's carbon has no sink in the model's main runs, so any that stays shuts the face, and limits the growth by assumption. A lack of deposition by the precursor alone, or a window's upper end, is therefore no sign that it's stable. In the other limit, if its carbon can also become graphite with no barrier, which may be too easy, the precursor alone first goes on depositing at 225 °C in rev-vdW-DF2.", "rev-vdW-DF2": 498.0, "r²SCAN+rVV10": 548.0, "optB88-vdW": 548.0, "RPBE": 548.0}, {"member": "CoCp2", "note": "No temperature can be given in RPBE. With shared crowding, 498 K. The precursor's carbon has no sink in the model's main runs, so any that stays shuts the face, and limits the growth by assumption. A lack of deposition by the precursor alone, or a window's upper end, is therefore no sign that it's stable. In the other limit, if its carbon can also become graphite with no barrier, which may be too easy, the precursor alone first goes on depositing at 200 °C in rev-vdW-DF2.", "r²SCAN+rVV10": 523.0, "optB88-vdW": 523.0}]}, {"quantity": "the width of the film's window of self-limited growth up to 400 °C, in K (25 for each temperature in it)", "methods_and_checks": ["Our own mean-field simulations of thermal ALD on one face of the film, every 25 °C from 50 to 650 °C, with rate constants from plane-wave DFT: rev-vdW-DF2's structures and vibrations, and each functional's single points. The model has only the film's own surface and buries free carbon only where a quantity says so, so it can miss the decomposition that ends a real window. It assumes that by-products never return, so that an uphill cycle can run, that a dose of Si or B limits itself, and that just one layer of a compound film can react in a cycle, and mixes freely. It also assumes that H and a co-reactant's own species don't crowd the precursor's, though in DFT's layers they do. Many windows rest on that, so a note gives rev-vdW-DF2's value with shared crowding where it differs. Each cycle has its own list of steps, whose choice can change a carbon-bearing precursor's growth hundreds of times, and decide whether there is any. A full layer can jam, since a step's products need their whole size in it, which can give a false lack of growth. Growth can be very sensitive to those sizes: making one residue 7% smaller cut one cycle's a hundredfold, and giving fragments that differ only in H their own sizes, in place of one, moved some onsets by over 200 K, in several functionals alike. Growth counts as the film's where it's near its composition, the precursor doesn't go on depositing with its residues, and no one foreign solid stays favoured, with over one atom a nm² of its foreign elements on the face, through all the doses (in unlimited growth, the precursor's) of the last cycle, or of most of the last ones where they swing. One usually is after some dose, so a real film may be impure. Growth doesn't count as self-limited where a longer dose of the precursor, or of a co-reactant with Al or Zn, was found to raise the deposit steeply, to several layers. All four functionals put every checked deposition from a halide, a carbonyl or RuO4 too far uphill, by about half of its enthalpy's mean size, so a lack of growth, or etching, may be false even where they agree. This model missed our pass mark against published processes (70% of each outcome right, and temperatures within 50 K, better than guessing their median and 75% in order). So did an earlier version, whose cases guided its changes. It ran at its own doses, on flat faces, and is fitted to no case, but wasn't built blind to any. Growth counted, self-limited or not, at any temperature that the paper tried, unless one foreign solid stayed favoured. The figures are rev-vdW-DF2's. Its new cases are too few for a pass. Of 6 processes that grew the metal, it grew it in 3, but all of those are just old cases with one more dose. In 6 that grew an oxide or a nitride, it grew no metal, but nothing else either. For 7 precursors, its temperatures of decomposition were a mean 219 K from the published ones (42% of the absolute temperature; +162 K with its sign), or 120 K (23%; +40 K) if their carbon can become graphite, against 85 K for guessing their median. Many of the published ones are only upper bounds, and one is disputed. On the old cases, which are no test of the changes, it grew the metal in 19 of the 24 that did (RPBE in 4, and rev-vdW-DF2 in 2 if every adsorbate crowds every other), and wrongly in 3 of the 11 that didn't. It was off by 78 K (16%; +58 K) in 18 lowest reported temperatures of growth, against 47 K for guessing, and by 267 K (50%; +255 K) in 8 of decomposition, or 126 K (24%; +37 K) with graphite, against 86 K. Temperatures outside 50 to 650 °C count as those ends, and without graphite 9 of the 15 precursors didn't decompose below 650 °C. Most of the processes that grew the metal burn the ligands of Ru, Rh or Ir, and none confirms the model's growth from a chloride, or of a silicide or an aluminide. The model also missed our pass mark on published processes for Co, Cu, Ni, Pt, W and four nitrides, with no silicide or aluminide among them. They were listed beforehand, but the model was then changed after runs on closely related cycles, and a few weren't calculated. In rev-vdW-DF2 it grew the metal in 13 of 15 that did (7 if every adsorbate crowds every other, and 4 in RPBE), though two of those were only a Cu precursor's own decomposition. The count stayed at 13 until more of nitrogen's steps were added, which made it 14, but that came after these results had been seen, so the gain is no test. It grew the metal in just 2 of 12 more that had been set aside as poorer tests. It grew a conducting nitride in 2 of 10 that did, and only from 450 °C. Of 28 that gave an oxide, another nitride or nothing, it wrongly grew the conductor in 11 (4 with that crowding), and nothing in 14. With O₂ or O₃ as the only co-reactant, all 12 processes of Co, Cu, Ni and W really gave oxides, but it gave the metal in 7. It was off by a mean 122 K (23% of the absolute temperature; +89 K with its sign) in 11 lowest reported temperatures of growth, most of all on the nitrides, against 79 K for guessing their median. In 11 temperatures of decomposition, many only bounds and none on Cu or Ni, it was off by 264 K (51%; +264 K), or 135 K (26%; +84 K) with graphite, against 66 K. Those figures count as 650 °C the 2 that didn't grow below that, and the 7 that didn't decompose (1 with graphite)."], "members": [{"member": "Co(CH2CHCH2)(CO)3", "note": "With shared crowding, 0 K. The precursor's own deposition leaves 25 K of rev-vdW-DF2's window if its carbon can also become graphite with no barrier. At 250 °C rev-vdW-DF2 favours solid C after Co(CH2CHCH2)(CO)3, by 1.08 eV an atom; and Co3O4 after O2, by 0.77 eV an atom; and Co3O4 after NH3, by 0.62 eV an atom. The model keeps such atoms on top, for another dose to remove, so a real film may be less pure, or that solid. With no Hubbard U, rev-vdW-DF2 forms CoO from its elements with a static energy of -1.58 eV, 32% less in size than r²SCAN+rVV10's -2.33, so it may miss an oxide. The precursor's carbon has no sink in the model's main runs, so any that stays shuts the face, and limits the growth by assumption. A lack of deposition by the precursor alone, or a window's upper end, is therefore no sign that it's stable. CoO leaves as fast as its vapour pressure in the model allows at 650 °C in RPBE. That rate is an upper bound, and the pressure can be several powers of ten off, so any etching, onset or end of growth there is unsure. Near or below the simulated amounts of C*, DFT's layers rebuild the face or react, so their saturation is unsure, and a real face may go on reacting.", "rev-vdW-DF2": 325.0, "RPBE": 250.0}, {"member": "Co(CO)3(NO)", "note": "With shared crowding, 0 K. At 75 °C rev-vdW-DF2 favours solid Co3O4 after O2, by 0.90 eV an atom; and Co3O4 after NH3, by 0.77 eV an atom. The model keeps such atoms on top, for another dose to remove, so a real film may be less pure, or that solid. With no Hubbard U, rev-vdW-DF2 forms CoO from its elements with a static energy of -1.58 eV, 32% less in size than r²SCAN+rVV10's -2.33, so it may miss an oxide. That run has only the shared steps, and may crowd the precursor's own O, N or Si differently, so either result may be false. The precursor's carbon has no sink in the model's main runs, so any that stays shuts the face, and limits the growth by assumption. A lack of deposition by the precursor alone, or a window's upper end, is therefore no sign that it's stable. In the other limit, if its carbon can also become graphite with no barrier, which may be too easy, the precursor alone first goes on depositing at 225 °C in rev-vdW-DF2. CoO leaves as fast as its vapour pressure in the model allows at 650 °C in RPBE. That rate is an upper bound, and the pressure can be several powers of ten off, so any etching, onset or end of growth there is unsure. ", "rev-vdW-DF2": 75.0, "r²SCAN+rVV10": 50.0, "RPBE": 0.0}, {"member": "Co(EtCp)2", "note": "With shared crowding, 0 K. The precursor's own deposition leaves 0 K of rev-vdW-DF2's window if its carbon can also become graphite with no barrier. At 350 °C rev-vdW-DF2 favours solid C after Co(EtCp)2, by 0.72 eV an atom; and Co3O4 after O2, by 0.69 eV an atom; and Co3O4 after NH3, by 0.47 eV an atom. The model keeps such atoms on top, for another dose to remove, so a real film may be less pure, or that solid. With no Hubbard U, rev-vdW-DF2 forms CoO from its elements with a static energy of -1.58 eV, 32% less in size than r²SCAN+rVV10's -2.33, so it may miss an oxide. The precursor's carbon has no sink in the model's main runs, so any that stays shuts the face, and limits the growth by assumption. A lack of deposition by the precursor alone, or a window's upper end, is therefore no sign that it's stable. In the other limit, if its carbon can also become graphite with no barrier, which may be too easy, the precursor alone first goes on depositing at 200 °C in rev-vdW-DF2. CoO leaves as fast as its vapour pressure in the model allows at 650 °C in RPBE. That rate is an upper bound, and the pressure can be several powers of ten off, so any etching, onset or end of growth there is unsure. Near or below the simulated amounts of C*, DFT's layers rebuild the face or react, so their saturation is unsure, and a real face may go on reacting.", "r²SCAN+rVV10": 50.0, "RPBE": 0.0}, {"member": "Co(Me-amd)2", "note": "With shared crowding, 0 K. The precursor's own deposition leaves 0 K of rev-vdW-DF2's window if its carbon can also become graphite with no barrier. At 350 °C rev-vdW-DF2 favours solid C after Co(Me-amd)2, by 0.81 eV an atom; and Co3O4 after O2, by 0.69 eV an atom; and Co3O4 after NH3, by 0.47 eV an atom. The model keeps such atoms on top, for another dose to remove, so a real film may be less pure, or that solid. With no Hubbard U, rev-vdW-DF2 forms CoO from its elements with a static energy of -1.58 eV, 32% less in size than r²SCAN+rVV10's -2.33, so it may miss an oxide. The precursor's carbon has no sink in the model's main runs, so any that stays shuts the face, and limits the growth by assumption. A lack of deposition by the precursor alone, or a window's upper end, is therefore no sign that it's stable. In the other limit, if its carbon can also become graphite with no barrier, which may be too easy, the precursor alone first goes on depositing at 250 °C in rev-vdW-DF2. CoO leaves as fast as its vapour pressure in the model allows at 650 °C in RPBE. That rate is an upper bound, and the pressure can be several powers of ten off, so any etching, onset or end of growth there is unsure. Each functional takes free Co(Me-amd)2 at its own lowest spin, with 1 unpaired electron in rev-vdW-DF2, but 3 in r²SCAN+rVV10. On the face they all began from rev-vdW-DF2's spin, so one that favours another may bind it too weakly, by up to several tenths of an eV. Near or below the simulated amounts of C* and CN*, DFT's layers rebuild the face or react, so their saturation is unsure, and a real face may go on reacting.", "rev-vdW-DF2": 125.0, "r²SCAN+rVV10": 50.0, "RPBE": 0.0}, {"member": "Co(acac)2", "note": "With shared crowding, 0 K. The precursor's own deposition leaves 0 K of rev-vdW-DF2's window if its carbon can also become graphite with no barrier. At 325 °C rev-vdW-DF2 favours solid C after Co(acac)2, by 0.84 eV an atom; and Co3O4 after O2, by 0.71 eV an atom; and Co3O4 after NH3, by 0.49 eV an atom. The model keeps such atoms on top, for another dose to remove, so a real film may be less pure, or that solid. With no Hubbard U, rev-vdW-DF2 forms CoO from its elements with a static energy of -1.58 eV, 32% less in size than r²SCAN+rVV10's -2.33, so it may miss an oxide. The precursor's carbon has no sink in the model's main runs, so any that stays shuts the face, and limits the growth by assumption. A lack of deposition by the precursor alone, or a window's upper end, is therefore no sign that it's stable. CoO leaves as fast as its vapour pressure in the model allows at 650 °C in RPBE. That rate is an upper bound, and the pressure can be several powers of ten off, so any etching, onset or end of growth there is unsure. Each functional takes free Co(acac)2 at its own lowest spin, with 1 unpaired electron in rev-vdW-DF2, but 3 in r²SCAN+rVV10. On the face they all began from rev-vdW-DF2's spin, so one that favours another may bind it too weakly, by up to several tenths of an eV. At 225 °C in rev-vdW-DF2 the cycles don't settle, but swing, and their mean is given. Such swings need the model's uniform layer, and may not be real. Near or below the simulated amounts of C*, DFT's layers rebuild the face or react, so their saturation is unsure, and a real face may go on reacting.", "rev-vdW-DF2": 200.0, "RPBE": 0.0}, {"member": "Co(acac)3", "note": "With shared crowding, 0 K. The precursor's own deposition leaves 0 K of rev-vdW-DF2's window if its carbon can also become graphite with no barrier. At 325 °C rev-vdW-DF2 favours solid C after Co(acac)3, by 0.75 eV an atom; and Co3O4 after O2, by 0.71 eV an atom; and Co3O4 after NH3, by 0.49 eV an atom. The model keeps such atoms on top, for another dose to remove, so a real film may be less pure, or that solid. With no Hubbard U, rev-vdW-DF2 forms CoO from its elements with a static energy of -1.58 eV, 32% less in size than r²SCAN+rVV10's -2.33, so it may miss an oxide. As the precursor lands, a ligand already lets go of much of its hold on the metal, so its binding includes that, and its first barriers aren't those of the whole molecule. Whether a search finds such a form is partly chance, and can make similar precursors' binding differ by over 2 eV. The precursor's carbon has no sink in the model's main runs, so any that stays shuts the face, and limits the growth by assumption. A lack of deposition by the precursor alone, or a window's upper end, is therefore no sign that it's stable. In the other limit, if its carbon can also become graphite with no barrier, which may be too easy, the precursor alone first goes on depositing at 175 °C in rev-vdW-DF2. CoO leaves as fast as its vapour pressure in the model allows at 650 °C in RPBE. That rate is an upper bound, and the pressure can be several powers of ten off, so any etching, onset or end of growth there is unsure. Near or below the simulated amounts of C*, DFT's layers rebuild the face or react, so their saturation is unsure, and a real face may go on reacting.", "rev-vdW-DF2": 200.0, "r²SCAN+rVV10": 50.0, "RPBE": 0.0}, {"member": "Co(iPr-amd)2", "note": "With shared crowding, 0 K. At 350 °C rev-vdW-DF2 favours solid C after Co(iPr-amd)2, by 0.72 eV an atom; and Co3O4 after O2, by 0.69 eV an atom; and Co3O4 after NH3, by 0.47 eV an atom. The model keeps such atoms on top, for another dose to remove, so a real film may be less pure, or that solid. With no Hubbard U, rev-vdW-DF2 forms CoO from its elements with a static energy of -1.58 eV, 32% less in size than r²SCAN+rVV10's -2.33, so it may miss an oxide. As the precursor lands, a ligand already lets go of much of its hold on the metal, so its binding includes that, and its first barriers aren't those of the whole molecule. Whether a search finds such a form is partly chance, and can make similar precursors' binding differ by over 2 eV. The precursor's carbon has no sink in the model's main runs, so any that stays shuts the face, and limits the growth by assumption. A lack of deposition by the precursor alone, or a window's upper end, is therefore no sign that it's stable. In the other limit, if its carbon can also become graphite with no barrier, which may be too easy, the precursor alone first goes on depositing at 375 °C in rev-vdW-DF2. CoO leaves as fast as its vapour pressure in the model allows at 650 °C in RPBE. That rate is an upper bound, and the pressure can be several powers of ten off, so any etching, onset or end of growth there is unsure. Each functional takes free Co(iPr-amd)2 at its own lowest spin, with 1 unpaired electron in rev-vdW-DF2, but 3 in r²SCAN+rVV10 and 3 in RPBE. On the face they all began from rev-vdW-DF2's spin, so one that favours another may bind it too weakly, by up to several tenths of an eV. Near or below the simulated amounts of C*, DFT's layers rebuild the face or react, so their saturation is unsure, and a real face may go on reacting.", "r²SCAN+rVV10": 100.0, "RPBE": 0.0}, {"member": "Co(tmeda)Cl2", "note": "With shared crowding, 0 K. At 400 °C rev-vdW-DF2 favours solid Co3O4 after O2, by 0.66 eV an atom. The model keeps such atoms on top, for another dose to remove, so a real film may be less pure, or that solid. With no Hubbard U, rev-vdW-DF2 forms CoO from its elements with a static energy of -1.58 eV, 32% less in size than r²SCAN+rVV10's -2.33, so it may miss an oxide. The precursor's carbon has no sink in the model's main runs, so any that stays shuts the face, and limits the growth by assumption. A lack of deposition by the precursor alone, or a window's upper end, is therefore no sign that it's stable. In the other limit, if its carbon can also become graphite with no barrier, which may be too easy, the precursor alone still stops up to 650 °C in rev-vdW-DF2. Other residues, or fragments that don't reach bare C, can still shut the face, so that is no sign of stability either. CoO leaves as fast as its vapour pressure in the model allows at 650 °C in RPBE. That rate is an upper bound, and the pressure can be several powers of ten off, so any etching, onset or end of growth there is unsure.", "r²SCAN+rVV10": 75.0, "RPBE": 0.0}, {"member": "Co2(CO)8", "note": "With shared crowding, 0 K. At 50 °C rev-vdW-DF2 favours solid Co3O4 after O2, by 0.91 eV an atom; and Co3O4 after NH3, by 0.79 eV an atom. The model keeps such atoms on top, for another dose to remove, so a real film may be less pure, or that solid. With no Hubbard U, rev-vdW-DF2 forms CoO from its elements with a static energy of -1.58 eV, 32% less in size than r²SCAN+rVV10's -2.33, so it may miss an oxide. The precursor's carbon has no sink in the model's main runs, so any that stays shuts the face, and limits the growth by assumption. A lack of deposition by the precursor alone, or a window's upper end, is therefore no sign that it's stable. In the other limit, if its carbon can also become graphite with no barrier, which may be too easy, the precursor alone first goes on depositing at 50 °C in rev-vdW-DF2. CoO leaves as fast as its vapour pressure in the model allows at 650 °C in RPBE. That rate is an upper bound, and the pressure can be several powers of ten off, so any etching, onset or end of growth there is unsure.", "r²SCAN+rVV10": 0.0, "RPBE": 0.0}, {"member": "CoCl2", "note": "With shared crowding, 0 K. The model keeps such atoms on top, for another dose to remove, so a real film may be less pure, or that solid. For this halide the functionals may err downhill. rev-vdW-DF2's enthalpy of 1/2 [CoCl2]2(g) → Co(s) + Cl2(g) at 25 °C is 0.99 eV, 40% under ωB97M-V's 1.66 (which uses the metal's measured sublimation), and optB88-vdW's is near it. So their growth, above all by the precursor alone, may be false or begin too cold. With no Hubbard U, rev-vdW-DF2 forms CoO from its elements with a static energy of -1.58 eV, 32% less in size than r²SCAN+rVV10's -2.33, so it may miss an oxide. CoO leaves as fast as its vapour pressure in the model allows at 650 °C in RPBE. That rate is an upper bound, and the pressure can be several powers of ten off, so any etching, onset or end of growth there is unsure. In rev-vdW-DF2 CoCl2's dose is over 10,000 times its vapour pressure at 50 to 225 °C, so it would probably just condense there. The model doesn't let it, so any growth there may be false. Whether the film grows up to 400 °C in rev-vdW-DF2 is reversed if a metal atom can join or leave the film with one halogen, as at a kink.", "r²SCAN+rVV10": 175.0, "RPBE": 0.0}, {"member": "CoCp(CO)2", "note": "With shared crowding, 25 K. The precursor's own deposition leaves 25 K of rev-vdW-DF2's window if its carbon can also become graphite with no barrier. The model keeps such atoms on top, for another dose to remove, so a real film may be less pure, or that solid. With no Hubbard U, rev-vdW-DF2 forms CoO from its elements with a static energy of -1.58 eV, 32% less in size than r²SCAN+rVV10's -2.33, so it may miss an oxide. The precursor's carbon has no sink in the model's main runs, so any that stays shuts the face, and limits the growth by assumption. A lack of deposition by the precursor alone, or a window's upper end, is therefore no sign that it's stable. In the other limit, if its carbon can also become graphite with no barrier, which may be too easy, the precursor alone first goes on depositing at 225 °C in rev-vdW-DF2. CoO leaves as fast as its vapour pressure in the model allows at 650 °C in RPBE. That rate is an upper bound, and the pressure can be several powers of ten off, so any etching, onset or end of growth there is unsure. At 175 °C in rev-vdW-DF2; 200 °C in r²SCAN+rVV10 the cycles don't settle, but swing, and their mean is given. Such swings need the model's uniform layer, and may not be real.", "rev-vdW-DF2": 225.0, "r²SCAN+rVV10": 125.0, "RPBE": 75.0}, {"member": "CoCp2", "note": "With shared crowding, 50 K. The precursor's own deposition leaves 0 K of rev-vdW-DF2's window if its carbon can also become graphite with no barrier. At 350 °C rev-vdW-DF2 favours solid C after CoCp2, by 0.90 eV an atom; and Co3O4 after O2, by 0.69 eV an atom; and Co3O4 after NH3, by 0.47 eV an atom. The model keeps such atoms on top, for another dose to remove, so a real film may be less pure, or that solid. With no Hubbard U, rev-vdW-DF2 forms CoO from its elements with a static energy of -1.58 eV, 32% less in size than r²SCAN+rVV10's -2.33, so it may miss an oxide. The precursor's carbon has no sink in the model's main runs, so any that stays shuts the face, and limits the growth by assumption. A lack of deposition by the precursor alone, or a window's upper end, is therefore no sign that it's stable. In the other limit, if its carbon can also become graphite with no barrier, which may be too easy, the precursor alone first goes on depositing at 200 °C in rev-vdW-DF2. CoO leaves as fast as its vapour pressure in the model allows at 650 °C in RPBE. That rate is an upper bound, and the pressure can be several powers of ten off, so any etching, onset or end of growth there is unsure. ", "r²SCAN+rVV10": 50.0, "RPBE": 0.0}, {"member": "CoH(PF3)4", "note": "With no Hubbard U, rev-vdW-DF2 forms CoO from its elements with a static energy of -1.58 eV, 32% less in size than r²SCAN+rVV10's -2.33, so it may miss an oxide. CoO leaves as fast as its vapour pressure in the model allows at 650 °C in RPBE. That rate is an upper bound, and the pressure can be several powers of ten off, so any etching, onset or end of growth there is unsure. Growth counts as self-limited at 625 to 650 °C in r²SCAN+rVV10, though it's unlimited at a lower temperature. Only thresholds tell the two apart, so it may still rise in step with the dose. ", "rev-vdW-DF2": 0.0, "r²SCAN+rVV10": 0.0, "RPBE": 0.0}]}]}